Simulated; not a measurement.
{"formula": "Ir2AuSi4", "space_group": "R-3m", "property": "orbital make-up of the electronic states", "method": {"name": "r²SCAN, with Löwdin's projections of the states", "program": "our DFT code", "known_error": "In our tests on 61 crystals, our DFT code and VASP agreed within 0.05 eV on a centre and 1 point on a share nine times in ten, but another choice of orbitals often changes a share by 10 to 60% of itself, and typically moves a centre by 0.1 eV, or by 0.3 for an early metal's d and 0.7 for a metal's p."}, "notes": ["Our DFT code projects the states on free atoms' orbitals, made orthogonal by Löwdin's method, and our own script averages over energy, so counts and shares are approximate.", "A shell's centre is the mean energy of the middle 80% of its filled states, over all its element's atoms, and its marks are the means around their 10% and 90% points. Its count includes its share of the bonds, so a formally empty shell has one too.", "Energies are from the Fermi level, and states are counted down to −12 eV, or −17 for Si 3p. A shell may have gaps between its marks, so its centre is a mean and needn't be a level. Weight in a distant band can pull a mark far out, and the centre too.", "Densities of states are of both spins, and are converged to about 5%, except beside narrow peaks and in dips. Those at the Fermi level are averaged over about 0.1 eV, so beside a steep edge they take in its tail.", "The rest of the states lies in shells that aren't named, such as most elements' outer s, or in no orbital, as between the atoms. Most metals' empty p shells aren't projected on, so their neighbours' counts and shares take in part of that weight.", "These states are calculated without spin–orbit coupling, which would split Au 5d and Ir 5d."], "structure": {"cell": {"a": 3.856, "c": 26.177}, "sites": [["Ir", "6c", 0, 0, 0.1025], ["Au", "3a", 0, 0, 0], ["Si", "6c", 0, 0, 0.1948], ["Si", "6c", 0, 0, 0.3945]], "relaxed_in": "r²SCAN", "starting_structure": "a guess, made by putting other elements into a known structure and scaling its cell"}, "values": {"filled_shells": {"Ir 5d": {"electrons_per_atom": 8.1, "centre_eV": -3.97, "lower_mark_eV": -7.1, "upper_mark_eV": -1.7}, "Au 5d": {"electrons_per_atom": 9.5, "centre_eV": -5.23, "lower_mark_eV": -6.8, "upper_mark_eV": -3.3}, "Si 3p": {"electrons_per_atom": 2.7, "centre_eV": -4.51, "lower_mark_eV": -8.7, "upper_mark_eV": -0.8}}, "states_at_the_fermi_level_per_eV_per_atom": 0.34, "mean_states_per_eV_per_atom_in_ranges_from_the_fermi_level": {"−1.5 to 0 eV": 0.4, "−0.3 to 0 eV": 0.35, "0 to 0.3 eV": 0.32, "0 to 1.5 eV": 0.28}, "shares_at_the_fermi_level_percent": {"Si 3p": 54, "Ir 5d": 24, "Au 5d": 4, "the rest": 18}, "states_at_the_fermi_level_per_eV_per_atom_of_its_element": {"Ir 5d": 0.29, "Au 5d": 0.1, "Si 3p": 0.32}}, "ground_state": {"method": "r²SCAN", "program": "our DFT code", "energy_above_hull_meV_per_atom": 130, "magnetic_order": "none"}, "notes_on_the_results": {"notes": ["Within 1.5 eV of the Fermi level the density of states, per eV and atom and averaged over about 0.1 eV, is highest (0.44) at −0.95 eV. Within 1.5 eV of the Fermi level it is lowest (0.19) at the upper end of that range."]}, "run_times": {"this_property": ["Our DFT code, r²SCAN single point with density of states (7 atoms, 11×11×11 k-mesh, 20×20×20 k-mesh for the density of states): 25 s on 16 vCPUs (AMD EPYC)."]}}